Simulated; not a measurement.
{"material": "Fm-3m Cs₂GeF₆(110) on Pm-3m CsAu(110)", "family": "junctions of semiconductors and insulators", "design": {"substrate": "CsAu", "film": "Cs2GeF6", "fit": 1}, "method": "One abrupt interface between two stoichiometric slabs in vacuum, at 0 K, with the film strained to the substrate. Indices are on the axes of each space group's standard setting. Each crystal was relaxed beforehand in r²SCAN+rVV10 in VASP. The learned potential PET-MAD ranked its faces and endings, and with D3 chose the arrangement, and but for magnetic metals and some other magnets set the film's thinning and inner displacements and each slab's far face, which DFT holds as they are. r²SCAN+rVV10 in our DFT code (PAW, 480 eV, dipole correction) relaxed up to 6 Å on each side of the interface, and the same atoms of each slab alone, for up to three pairs of endings. The values are those of the pair with the highest work of separation less the cost of its two cuts, which is the potential's less what the bare slabs gain in DFT. Band edges are those of the unstrained bulk crystals in HSE06, plus any spin–orbit shift from r²SCAN in VASP, lined up by the atoms' potentials in each slab's middle, and followed to the interface along any field there.", "check_against_measurements": {"summary": "The valence offsets were compared with published measurements on 103 pairs, whatever face was measured, and the conduction offsets on 40, many of them derived from measured gaps. They were 0.91 and 0.93 eV off (root mean square). Half of the valence offsets were within 0.38 eV, but 19 missed by over 1 eV, and the worst by 3.9 eV. Sorted afterwards, those with a face that is said to be made neutral by a partly filled plane, or with a warning of a field, did no better than predicting no change, and those with a gap of over 6 eV were about 1.2 eV off. The work and the dipole are unchecked. About a fifth of the library was added after this comparison: most of its magnets, ordered alloys and semimetals, every crystal of over 24 atoms, and those with Pr, Nd or a noble gas.", "properties": {"valence offset": {"bar": "missed, with a mean error in a change of 0.92 eV, against a bar of 0.35 and 1.76 for predicting no change", "least_change_taken_as_resolved": "0.95 eV"}, "conduction offset": {"bar": "missed, with a mean error in a change of 0.70 eV, against a bar of 0.35 and 1.42 for predicting no change", "least_change_taken_as_resolved": "0.95 eV"}}}, "known_limit": "Our DFT code often warns that a k-mesh, which is shifted off Γ, lacks the crystal's symmetry. For 107 bulk crystals with that warning, the HSE06 gaps were within 0.1 eV of VASP's. Its effect on the slabs is untested.", "warnings": ["Nothing tests how far the two crystals would react in time, or whether this interface could be grown. Other faces, endings or oxygen contents can give very different values."], "substrate": {"formula": "CsAu", "space_group": "Pm-3m", "lattice_lengths_A": [4.21, 4.21, 4.21], "face": "(110)", "cells_in_the_ending": 1, "outer_planes_before_relaxing": "CsAu, CsAu at 3.0 Å", "on_the_relaxed_bare_face": "each element's outermost atom lies at a depth of 0.0 Å for Cs and 0.2 Å for Au", "hse06_gap_eV": 1.07, "r2scan_rvv10_gap_without_spin_orbit_coupling_eV": 1.21, "spin_orbit_coupling_included": true, "bare_ionisation_energy_eV": 3.42, "bare_electron_affinity_eV": 2.35}, "film": {"formula": "Cs2GeF6", "space_group": "Fm-3m", "lattice_lengths_A": [8.836, 8.836, 8.836], "face": "(110)", "cells_in_the_ending": 1, "outer_planes_before_relaxing": "F₂, Cs₂GeF₂ at 1.3 Å, F₂ at 2.6 Å", "on_the_relaxed_bare_face": "each element's outermost atom lies at a depth of 0.0 Å for F, 1.2 Å for Ge and 1.2 Å for Cs", "note": "The lattice lengths are the unstrained crystal's, and the bare levels the strained film's.", "hse06_gap_eV": 8.79, "r2scan_rvv10_gap_without_spin_orbit_coupling_eV": 7.32, "spin_orbit_coupling_included": true, "bare_ionisation_energy_eV": 10.15, "bare_electron_affinity_eV": 1.36}, "fit": "1 cell of Cs₂GeF₆(110) on 2 of CsAu(110), with [1-10] along [1-10], in 50.1 Å² and 86 atoms; the film is strained by −4.7% and −4.7% in the plane and +4.8% along its normal", "values": {"valence_offset_eV": -6.55, "conduction_offset_eV": 1.17, "work_of_separation_J_per_m2": 0.37, "shortest_distance_across_A": 3.16, "interface_dipole_eV": 0.18, "alignment": "straddling (type I), with the lower conduction edge in CsAu and the higher valence edge in CsAu"}, "standard_errors": {}, "definitions": {"valence_offset_eV": "The film's valence edge less the substrate's.", "conduction_offset_eV": "The film's conduction edge less the substrate's.", "work_of_separation_J_per_m2": "The energy to part the interface into two relaxed slabs, with the film still strained.", "shortest_distance_across_A": "The shortest distance between an atom of the substrate and one of the film.", "interface_dipole_eV": "How far joining raises the film's levels against the substrate's, from where a common vacuum level puts them."}, "search": ["the learned potential PET-MAD, with D3's dispersion, relaxed 32 placings, and has a work of separation of 0.49 J/m² for this one", "CsAu ends, before relaxing and in one cell of its face, in CsAu, CsAu at 3.0 Å", "Cs₂GeF₆ ends, before relaxing and in one cell of its face, in F₂, Cs₂GeF₂ at 1.3 Å, F₂ at 2.6 Å"], "other_endings": [], "bonding": "shortest distance across 3.16 Å (F–Au, the film's atom first); contacts within 1.17 times their covalent radii and 0.7 Å of both atoms' shortest: F–Cs 12.0 per nm² at 3.21–3.44 Å, Cs–Au 4.0 per nm² at 3.72 Å", "structure": {"cell_A": [[0.0, 5.953, 0.0], [-8.42, 0.0, 0.0], [0.0, 0.0, 56.0]], "symbols": "Cs Au Cs Au Cs Au Cs Au Cs Au Cs Au Cs Au Cs Au Cs Au Cs Au Cs Au Cs Au Cs Au Cs Au Cs Au Cs Au F F Cs Cs Ge F F F F F F Cs Cs Ge F F F F F F Cs Cs Ge F F F F F F Cs Cs Ge F F F F F F Cs Cs Ge F F F F F F Cs Cs Ge F F F F", "substrate_atoms": 32, "positions_from_the_learned_potential_A": [[-4.21, 2.98, 6.98], [-2.11, 0.0, 7.17], [-4.21, 0.0, 10.04], [-2.11, 2.98, 9.94], [-4.21, 2.98, 12.96], [-2.1, 0.0, 12.96], [-4.21, 0.0, 15.94], [-2.1, 2.98, 15.94], [-4.21, 2.98, 18.91], [-2.1, 0.0, 18.91], [-4.21, 0.0, 21.89], [-2.1, 2.98, 21.89], [-4.29, 2.98, 24.84], [-2.1, 0.01, 24.84], [-4.1, 5.95, 28.0], [-2.09, 2.96, 27.34], [-8.42, 2.98, 6.98], [-6.32, 0.0, 7.17], [-0.0, 0.0, 10.04], [-6.32, 2.98, 9.94], [0.0, 2.98, 12.96], [-6.31, 0.0, 12.96], [0.0, 0.0, 15.94], [-6.31, 2.98, 15.94], [0.0, 2.98, 18.91], [-6.31, 0.0, 18.91], [0.0, 0.0, 21.89], [-6.31, 2.98, 21.89], [-8.34, 2.98, 24.83], [-6.32, 0.0, 24.89], [-0.09, 5.94, 28.01], [-6.32, 2.97, 27.94], [-6.31, 1.65, 49.02], [-6.3, 4.27, 49.02], [-4.13, 5.94, 47.78], [-0.06, 5.94, 47.77], [-6.3, 2.96, 47.8], [-8.11, 2.96, 47.74], [-4.5, 2.96, 47.74], [-6.31, 4.23, 46.49], [-6.3, 1.69, 46.49], [-2.1, 4.67, 45.76], [-2.09, 1.25, 45.76], [-8.28, 2.96, 44.49], [-4.32, 2.96, 44.49], [-2.09, 5.94, 44.47], [-3.89, 5.94, 44.48], [-0.29, 5.93, 44.48], [-2.07, 1.25, 43.18], [-2.1, 4.67, 43.18], [-6.31, 1.69, 42.5], [-6.28, 4.22, 42.5], [-4.1, 5.94, 41.2], [-0.08, 5.93, 41.2], [-6.3, 2.96, 41.2], [-8.09, 2.94, 41.2], [-4.5, 2.98, 41.2], [-6.28, 4.22, 39.91], [-6.31, 1.69, 39.91], [-2.1, 4.67, 39.22], [-2.07, 1.25, 39.22], [-8.31, 2.97, 37.93], [-4.29, 2.95, 37.93], [-2.09, 5.94, 37.93], [-3.88, 5.92, 37.93], [-0.29, 0.0, 37.93], [-2.07, 1.25, 36.64], [-2.1, 4.67, 36.64], [-6.31, 1.69, 35.95], [-6.28, 4.22, 35.95], [-4.08, 5.93, 34.74], [-0.1, 5.94, 34.73], [-6.3, 2.96, 34.67], [-8.1, 2.97, 34.62], [-4.5, 2.95, 34.62], [-6.3, 4.23, 33.37], [-6.31, 1.69, 33.37], [-2.1, 4.66, 32.62], [-2.1, 1.26, 32.62], [-8.29, 2.96, 31.4], [-4.33, 2.96, 31.39], [-2.1, 5.94, 31.36], [-3.91, 5.94, 31.32], [-0.29, 5.94, 31.31], [-2.1, 1.25, 30.07], [-2.1, 4.67, 30.07]], "relaxed_positions_A": [[-4.21, 2.98, 6.98], [-2.11, 0.0, 7.17], [-4.21, 0.0, 10.04], [-2.11, 2.98, 9.94], [-4.21, 2.98, 12.96], [-2.1, 0.0, 12.96], [-4.21, 0.0, 15.94], [-2.1, 2.98, 15.94], [-4.21, 2.98, 18.91], [-2.1, 0.0, 18.91], [-4.21, 0.0, 21.89], [-2.1, 2.98, 21.89], [-4.26, 2.98, 24.82], [-2.1, 0.0, 24.9], [-4.11, 5.94, 27.94], [-2.1, 2.96, 27.44], [-8.42, 2.98, 6.98], [-6.32, 0.0, 7.17], [-0.0, 0.0, 10.04], [-6.32, 2.98, 9.94], [0.0, 2.98, 12.96], [-6.31, 0.0, 12.96], [0.0, 0.0, 15.94], [-6.31, 2.98, 15.94], [0.0, 2.98, 18.91], [-6.31, 0.0, 18.91], [0.0, 0.0, 21.89], [-6.31, 2.98, 21.89], [-8.37, 2.98, 24.82], [-6.31, 0.0, 24.97], [-0.1, 5.94, 27.94], [-6.31, 2.97, 28.1], [-6.32, 1.65, 48.96], [-6.31, 4.27, 48.96], [-4.14, 5.94, 47.72], [-0.07, 5.94, 47.72], [-6.31, 2.96, 47.74], [-8.12, 2.96, 47.69], [-4.5, 2.96, 47.69], [-6.31, 4.23, 46.43], [-6.31, 1.69, 46.43], [-2.11, 4.67, 45.7], [-2.1, 1.25, 45.7], [-8.29, 2.96, 44.43], [-4.33, 2.96, 44.43], [-2.1, 5.94, 44.41], [-3.9, 5.95, 44.42], [-0.3, 5.93, 44.43], [-2.08, 1.25, 43.12], [-2.11, 4.67, 43.12], [-6.32, 1.7, 42.44], [-6.29, 4.23, 42.44], [-4.11, 5.95, 41.15], [-0.09, 5.93, 41.15], [-6.31, 2.96, 41.14], [-8.1, 2.94, 41.14], [-4.51, 2.98, 41.15], [-6.29, 4.23, 39.85], [-6.32, 1.7, 39.85], [-2.11, 4.67, 39.17], [-2.08, 1.25, 39.17], [-8.32, 2.97, 37.87], [-4.3, 2.95, 37.87], [-2.1, 5.94, 37.87], [-3.89, 5.92, 37.87], [-0.3, 0.0, 37.87], [-2.08, 1.25, 36.58], [-2.11, 4.67, 36.58], [-6.32, 1.7, 35.89], [-6.29, 4.23, 35.89], [-4.09, 5.94, 34.62], [-0.1, 5.94, 34.61], [-6.31, 2.96, 34.6], [-8.11, 2.97, 34.6], [-4.51, 2.95, 34.6], [-6.3, 4.23, 33.32], [-6.31, 1.69, 33.32], [-2.1, 4.66, 32.65], [-2.1, 1.27, 32.65], [-8.3, 2.96, 31.24], [-4.32, 2.96, 31.24], [-2.1, 5.94, 31.38], [-3.91, 5.94, 31.38], [-0.29, 5.94, 31.38], [-2.1, 1.25, 30.1], [-2.1, 4.68, 30.1]], "largest_force_eV_per_A": 0.023}, "notes_on_the_results": {"warnings": ["In the slab of Cs₂GeF₆, the elements' potentials have shifted from the bulk's by amounts that differ by 0.25 eV, and their mean places its edges."]}, "run_times": ["structure search with the learned potential PET-MAD and D3 (86 atoms): 251 s on 16 vCPUs (AMD EPYC).", "r²SCAN+rVV10 potentials and edges of a bulk crystal in our DFT code, 2 runs (2 to 9 atoms): 4 to 5 s each on 16 vCPUs (AMD EPYC).", "HSE06 band edges of a bulk crystal in our DFT code, 2 runs (2 to 9 atoms): 5 to 7 s each on 16 vCPUs (AMD EPYC).", "r²SCAN+rVV10 relaxation of a slab in our DFT code, 3 runs (32 to 86 atoms): 21 to 307 s each on 16 vCPUs (AMD EPYC).", "r²SCAN+rVV10 single point of a slab in our DFT code, 3 runs (32 to 86 atoms): 23 to 128 s each on 16 vCPUs (AMD EPYC, Intel Xeon)."]}